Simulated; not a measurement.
{"formula": "GdMo4C4", "space_group": "I4/m", "property": "plasma frequency and Fermi velocity", "method": {"name": "r²SCAN", "program": "The DFT code and BoltzTraP2 26.3.1", "known_error": "In our tests on 28 metals, its plasma frequencies missed the measured ones by 13% in the median and were mostly too high, most of all in the magnets Fe and FeSn, at 1.7 and 2.6 times the measured."}, "notes": ["BoltzTraP2 interpolated the bands from 5226 irreducible k-points. The sums over the Fermi surface are at 300 K, without spin–orbit coupling. The plasma frequency is Drude's, unscreened. All electrons are taken to have one mean free path λ, which isn't calculated. Correlations that make electrons heavier are left out.", "These are the figures of the magnetic order that is given, and can change much with that order.", "The remaining notes are on the crystal's structure and ground state.", "r²SCAN can choose the wrong magnetic order in a metal."], "caution": "The crystal's structure or ground state is in some doubt; see the notes after the results.", "values": {"plasma_frequency_eV": 3.36, "rms_fermi_velocity_1e5_m_per_s": 3.28, "resistivity_times_mean_free_path_1e-16_ohm_m2": 15.4, "lowest_plasma_frequency_eV": 2.98, "highest_plasma_frequency_eV": 4.02, "resistivity_times_mean_free_path_along_best_axis_1e-16_ohm_m2": 11.4, "resistivity_times_mean_free_path_along_worst_axis_1e-16_ohm_m2": 18.7}, "structure": {"cell": {"a": 8.399, "c": 3.251}, "sites": [["Gd", "2a", 0, 0, 0], ["Mo", "8h", 0.1809, 0.37, 0], ["C", "8h", 0.2668, 0.5989, 0]], "relaxed_in": "r²SCAN", "starting_structure": "a guess, made by putting other elements into another crystal's structure, and relaxing or resizing it with learned potentials"}, "ground_state": {"method": "r²SCAN", "program": "dft", "energy_above_hull_meV_per_atom": 0, "magnetic_order": "antiferromagnetic", "kind_of_order_is_decided_in_this_method": false}, "notes_on_the_results": {"notes": ["The plasma frequency is 2.98 eV in the ab plane and 4.02 along c, with a root mean square of 3.36. On their own k-mesh, these sums have 0.51 states per eV and atom at the Fermi level.", "The resistivity times λ is 18.7 × 10⁻¹⁶ Ω m² in the ab plane and 11.4 along c, with a harmonic mean of 15.4.", "The remaining notes are on the crystal's structure and ground state.", "The magnetic order is undecided, since the lowest states are too close to rank with confidence."]}, "run_times": {"this_property": ["r²SCAN single point with band energies, 20 runs (18 atoms, 540 k-points, spin-polarised): from 35 s to 4.2 min (both of those: bands at 581 k-points) on 16 vCPUs, summing to 37 min.", "BoltzTraP2, band interpolation and Boltzmann transport, 4 runs (18 atoms, 18 bands): from 5 s (88 irreducible k-points) to 18 s (1,829 irreducible k-points) on 4 vCPUs (Intel Xeon), summing to 35 s.", "BoltzTraP2, band interpolation and Boltzmann transport (18 atoms, 18 bands, 5,226 irreducible k-points): 67 s on 32 vCPUs (Intel Xeon).", "Together these used 10 vCPU-hours."]}}